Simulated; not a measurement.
{"material": "I4/mmm MoSi₂(101) on Pnma LaYO₃(001)", "family": "metals on semiconductors and insulators", "design": {"substrate": "LaYO3", "film": "MoSi2", "fit": 1}, "method": "One abrupt interface between two stoichiometric slabs in vacuum, at 0 K, with the film strained to the substrate. Indices are on the axes of each space group's standard setting. Each crystal was relaxed beforehand in r²SCAN+rVV10 in VASP. The learned potential PET-MAD ranked its faces and endings, and with D3 chose the arrangement, and but for magnetic metals and some other magnets set the film's thinning and inner displacements and each slab's far face, which DFT holds as they are. r²SCAN+rVV10 in our DFT code (PAW, 480 eV, dipole correction) relaxed up to 6 Å on each side of the interface, and the same atoms of each slab alone, for up to three pairs of endings. The values are those of the pair with the highest work of separation less the cost of its two cuts, which is the potential's less what the bare slabs gain in DFT. Band edges are those of the unstrained bulk crystals in HSE06, plus any spin–orbit shift from r²SCAN in VASP, lined up by the atoms' potentials in each slab's middle, and followed to the interface along any field there.", "check_against_measurements": {"summary": "The barriers were compared with published measurements on 249 pairs, whatever face was measured and with a pair's two barriers related by its measured gap, and were 0.45 eV off for electrons and 0.53 for holes (root mean square), with the largest misses on wide gaps. Their differences between two substrates under one metal beat predicting none, though for electrons only narrowly without the gaps of over 5 eV, but those between two metals on one substrate didn't: they were 0.44 eV off against 0.38, though 70% of those measured at 0.2 eV or more had the right sign. The works were compared with those of 62 pairs, mostly from liquid drops on ceramics or glass and then raised by 28% (the median by which the solid metals' calculated surface energies exceed their liquids' measured surface tensions), and were 0.76 J/m² too high on average, most of all on nitrides, SiC and diamond, and their differences were worse than predicting none (1.04 against 0.54 J/m²). The dipole is unchecked. Where two metals' barriers were calculated to differ by 0.65 eV or more, the measured difference was typically a third of that, so a ranking of metals is the calculation's, and may not hold in real contacts. The 25 electron barriers that were calculated at 0.6 eV or less, with 1.5 eV or more for holes, were 0.5 eV too low on average. About a fifth of the library was added after this comparison: most of its magnets, ordered alloys and semimetals, every crystal of over 24 atoms, and those with Pr, Nd or a noble gas. Eleven electron barriers with those metals, seven of them Cr's, were then 0.77 eV off, or 0.43 without Cr on BN, which was 2.2 eV too low. Three more were stopped unfinished.", "properties": {"electron barrier": {"bar": "missed, with an error in a change of substrate of 0.63 eV, against a bar of 0.40 and 1.31 for predicting no change", "least_change_taken_as_resolved": "0.65 eV"}, "hole barrier": {"bar": "missed, with an error in a change of substrate of 0.80 eV, against a bar of 0.40 and 1.71 for predicting no change", "least_change_taken_as_resolved": "0.8 eV"}}, "failed": {"a barrier's change between two metals on one substrate": "an error of 0.44 eV, against a bar of 0.40 and 0.38 for predicting no change", "work of separation": "an error in a change of 1.04 J/m², against a bar of 0.45 and 0.54 for predicting no change"}}, "known_limit": "Against measurements of liquid metals on crystals with a gap, this method's works of separation did worse than predicting no change. They are those of ideal, clean faces, and can be many times the measured ones, above all on diamond, SiC and nitrides.", "warnings": ["Nothing tests how far the two crystals would react in time, or whether this interface could be grown. Other faces, endings or oxygen contents can give very different values."], "substrate": {"formula": "LaYO3", "space_group": "Pnma", "lattice_lengths_A": [6.075, 8.487, 5.868], "face": "(001)", "cells_in_the_ending": 1, "outer_planes_before_relaxing": "O₂, O at 0.4 Å, La₂Y₂ at 1.1 Å, O at 1.9 Å", "on_the_relaxed_bare_face": "each element's outermost atom lies at a depth of 0.0 Å for O, 0.6 Å for La and 0.8 Å for Y", "hse06_gap_eV": 6.36, "r2scan_rvv10_gap_without_spin_orbit_coupling_eV": 4.99, "spin_orbit_coupling_included": true, "bare_ionisation_energy_eV": 5.89, "bare_electron_affinity_eV": -0.47}, "film": {"formula": "MoSi2", "space_group": "I4/mmm", "lattice_lengths_A": [3.198, 3.198, 7.817], "face": "(101)", "cells_in_the_ending": 1, "outer_planes_before_relaxing": "Si, Mo at 1.0 Å, Si at 2.0 Å, Si at 3.0 Å", "on_the_relaxed_bare_face": "each element's outermost atom lies at a depth of 0.0 Å for Si and 1.0 Å for Mo", "note": "The lattice lengths are the unstrained crystal's, and the bare levels the strained film's.", "bare_work_function_eV": 5.13}, "fit": "8 cells of MoSi₂(101) on 2 of LaYO₃(001), with [1-3-1] along [100], in 103.1 Å² and 236 atoms; the film is strained by +0.4% and −5.0% in the plane and +1.2% along its normal", "values": {"electron_barrier_eV": 2.26, "hole_barrier_eV": 4.09, "work_of_separation_J_per_m2": 1.78, "shortest_distance_across_A": 1.71, "interface_dipole_eV": 3.34}, "standard_errors": {}, "definitions": {"electron_barrier_eV": "The substrate's conduction edge less the Fermi level.", "hole_barrier_eV": "The Fermi level less the substrate's valence edge.", "work_of_separation_J_per_m2": "The energy to part the interface into two relaxed slabs, with the film still strained.", "shortest_distance_across_A": "The shortest distance between an atom of the substrate and one of the film.", "interface_dipole_eV": "How far joining raises the film's levels against the substrate's, from where a common vacuum level puts them."}, "search": ["the learned potential PET-MAD, with D3's dispersion, relaxed 32 placings, and has a work of separation of 1.85 J/m² for this one", "LaYO₃ ends, before relaxing and in one cell of its face, in O₂, O at 0.4 Å, La₂Y₂ at 1.1 Å, O at 1.9 Å", "MoSi₂ ends, before relaxing and in one cell of its face, in Si, Mo at 1.0 Å, Si at 2.0 Å, Si at 3.0 Å"], "other_endings": [], "bonding": "shortest distance across 1.71 Å (Si–O, the film's atom first); contacts within 1.17 times their covalent radii and 0.7 Å of both atoms' shortest: Si–O 4.8 per nm² at 1.71–1.77 Å, Mo–O 1.0 per nm² at 2.44 Å, Si–Y 1.9 per nm² at 2.82–3.24 Å, Si–La 1.9 per nm² at 2.84–2.98 Å, Mo–Y 1.9 per nm² at 3.43–3.81 Å, Mo–La 1.0 per nm² at 3.49 Å", "structure": {"cell_A": [[6.075, 0.0, 0.0], [0.0, 16.974, 0.0], [0.0, 0.0, 44.8]], "symbols": "O O O La Y Y La O O O O O O La Y Y La O O O O O O La Y Y La O O O O O O La Y Y La O O O O O O La Y Y La O O O O O O La Y Y La O O O O O O La Y Y La O O O O O O La Y Y La O O O O O O La Y Y La O O O O O O La Y Y La O O O O O O La Y Y La O O O O O O La Y Y La O O O O O O La Y Y La O O O O O O La Y Y La O O O Si Mo Si Si Mo Si Si Mo Si Si Mo Si Si Mo Si Si Mo Si Si Mo Si Si Mo Si Si Mo Si Si Mo Si Si Mo Si Si Mo Si Si Mo Si Si Mo Si Si Mo Si Si Mo Si Si Mo Si Si Mo Si Si Mo Si Si Mo Si Si Mo Si Si Mo Si Si Mo Si Si Mo Si Si Mo Si Si Mo Si Si Mo Si Si Mo Si Si Mo Si Si Mo Si Si Mo Si Si Mo Si", "substrate_atoms": 140, "positions_from_the_learned_potential_A": [[2.26, 4.06, 6.58], [2.26, 0.18, 6.58], [0.55, 6.37, 6.99], [3.26, 2.12, 7.29], [0.22, 16.95, 7.44], [0.23, 4.27, 7.44], [2.94, 6.37, 7.11], [5.65, 2.12, 7.58], [4.31, 4.89, 8.48], [4.3, 7.84, 8.47], [1.01, 4.53, 9.4], [1.01, 8.21, 9.4], [2.72, 2.12, 9.53], [5.75, 6.36, 10.16], [3.07, 16.95, 10.26], [3.07, 4.26, 10.26], [0.36, 2.12, 10.44], [3.39, 6.37, 11.04], [4.9, 3.66, 11.42], [4.9, 0.59, 11.42], [1.86, 3.66, 12.1], [1.86, 0.59, 12.1], [0.36, 6.37, 12.46], [3.34, 2.12, 13.13], [0.0, 0.0, 13.22], [0.0, 4.24, 13.22], [2.74, 6.37, 13.32], [5.71, 2.12, 13.99], [4.22, 4.83, 14.35], [4.22, 7.9, 14.35], [1.18, 4.83, 15.03], [1.18, 7.9, 15.03], [2.67, 2.12, 15.39], [5.77, 6.37, 16.06], [3.04, 0.0, 16.16], [3.04, 4.24, 16.16], [0.3, 2.12, 16.25], [3.4, 6.37, 16.92], [4.9, 3.66, 17.28], [4.9, 0.59, 17.28], [1.86, 3.66, 17.96], [1.86, 0.59, 17.96], [0.36, 6.37, 18.33], [3.34, 2.12, 19.0], [0.0, 0.0, 19.09], [0.0, 4.24, 19.09], [2.74, 6.37, 19.18], [5.71, 2.12, 19.85], [4.22, 4.83, 20.22], [4.22, 7.9, 20.22], [1.15, 4.79, 20.92], [1.2, 7.85, 20.9], [2.68, 2.13, 21.48], [5.74, 6.34, 21.9], [3.07, 16.93, 21.98], [3.01, 4.3, 22.0], [0.21, 2.09, 22.09], [3.39, 6.41, 22.76], [4.97, 3.87, 23.0], [5.09, 0.25, 23.03], [2.07, 3.99, 24.06], [2.25, 0.33, 24.09], [0.34, 6.38, 24.2], [3.46, 2.2, 24.69], [0.24, 16.97, 24.92], [6.07, 4.27, 24.9], [2.66, 6.32, 24.95], [5.79, 2.1, 24.82], [4.24, 5.04, 26.22], [4.32, 7.62, 26.25], [2.26, 12.55, 6.58], [2.26, 8.67, 6.58], [0.55, 14.85, 6.99], [3.26, 10.61, 7.29], [0.22, 8.47, 7.44], [0.23, 12.75, 7.44], [2.94, 14.85, 7.11], [5.65, 10.61, 7.58], [4.31, 13.38, 8.48], [4.3, 16.33, 8.47], [1.01, 13.01, 9.4], [1.01, 16.69, 9.4], [2.72, 10.61, 9.53], [5.75, 14.85, 10.16], [3.07, 8.47, 10.26], [3.07, 12.75, 10.26], [0.36, 10.61, 10.44], [3.39, 14.85, 11.04], [4.9, 12.14, 11.42], [4.9, 9.07, 11.42], [1.86, 12.14, 12.1], [1.86, 9.07, 12.1], [0.36, 14.85, 12.46], [3.34, 10.61, 13.13], [0.0, 8.49, 13.22], [0.0, 12.73, 13.22], [2.74, 14.85, 13.32], [5.71, 10.61, 13.99], [4.22, 13.32, 14.35], [4.22, 16.39, 14.35], [1.18, 13.32, 15.03], [1.18, 16.39, 15.03], [2.67, 10.61, 15.39], [5.77, 14.85, 16.06], [3.04, 8.49, 16.16], [3.04, 12.73, 16.16], [0.3, 10.61, 16.25], [3.4, 14.85, 16.92], [4.9, 12.14, 17.28], [4.9, 9.07, 17.28], [1.86, 12.14, 17.96], [1.86, 9.07, 17.96], [0.36, 14.85, 18.33], [3.34, 10.61, 19.0], [0.0, 8.49, 19.09], [0.0, 12.73, 19.09], [2.74, 14.85, 19.18], [5.71, 10.61, 19.85], [4.22, 13.32, 20.22], [4.22, 16.39, 20.22], [1.24, 13.35, 20.88], [1.19, 16.45, 20.92], [2.67, 10.6, 21.29], [5.8, 14.83, 21.92], [3.03, 8.52, 22.03], [3.06, 12.69, 22.03], [0.27, 10.63, 22.19], [3.41, 14.82, 22.7], [5.03, 12.3, 23.12], [4.81, 9.12, 23.36], [1.8, 12.01, 23.83], [1.81, 9.0, 23.87], [0.55, 14.85, 24.18], [3.25, 10.58, 24.98], [0.02, 8.43, 25.07], [0.1, 12.84, 25.02], [3.04, 15.03, 24.93], [5.77, 10.63, 25.6], [3.93, 12.91, 25.64], [4.61, 16.24, 26.3], [0.1, 3.25, 38.22], [1.59, 5.09, 37.25], [5.39, 4.81, 36.33], [0.85, 6.64, 35.34], [0.85, 4.22, 34.32], [4.64, 3.92, 33.33], [0.09, 5.72, 32.33], [0.08, 3.29, 31.36], [1.63, 5.13, 30.31], [5.43, 4.82, 29.38], [3.18, 4.46, 28.39], [0.92, 4.21, 27.55], [3.89, 5.37, 38.22], [5.39, 7.21, 37.25], [3.12, 6.94, 36.33], [4.65, 8.76, 35.34], [4.65, 6.34, 34.32], [2.36, 6.04, 33.33], [3.88, 7.83, 32.32], [3.89, 5.41, 31.33], [5.4, 7.26, 30.28], [3.16, 6.91, 29.25], [0.86, 6.62, 28.38], [4.81, 6.3, 27.28], [5.41, 9.61, 38.22], [0.83, 11.46, 37.25], [4.64, 11.18, 36.33], [0.09, 13.0, 35.34], [0.09, 10.59, 34.32], [3.88, 10.28, 33.33], [5.4, 12.07, 32.34], [5.39, 9.65, 31.35], [0.83, 11.48, 30.33], [4.64, 11.13, 29.3], [2.34, 10.89, 28.41], [0.05, 10.67, 27.3], [1.62, 7.49, 38.22], [3.11, 9.34, 37.25], [0.84, 9.06, 36.33], [2.37, 10.88, 35.34], [2.37, 8.47, 34.32], [0.09, 8.16, 33.33], [1.61, 9.95, 32.33], [1.6, 7.53, 31.34], [3.12, 9.35, 30.29], [0.81, 9.07, 29.39], [4.63, 8.74, 28.36], [2.1, 8.62, 27.4], [3.13, 11.74, 38.22], [4.63, 13.58, 37.25], [2.36, 13.3, 36.33], [3.89, 15.12, 35.34], [3.89, 12.71, 34.32], [1.61, 12.4, 33.33], [3.12, 14.19, 32.34], [3.11, 11.77, 31.35], [4.62, 13.58, 30.33], [2.36, 13.29, 29.35], [0.07, 12.98, 28.46], [3.87, 12.77, 27.36], [4.65, 15.98, 38.22], [0.08, 0.85, 37.25], [3.88, 0.57, 36.33], [5.41, 2.39, 35.34], [5.41, 16.95, 34.32], [3.12, 16.65, 33.33], [4.64, 1.47, 32.35], [4.62, 16.02, 31.37], [0.07, 0.86, 30.35], [3.83, 0.56, 29.42], [1.57, 0.22, 28.43], [5.34, 0.03, 27.64], [0.86, 13.86, 38.22], [2.35, 15.7, 37.25], [0.08, 15.42, 36.33], [1.61, 0.27, 35.34], [1.61, 14.83, 34.32], [5.4, 14.53, 33.33], [0.84, 16.32, 32.35], [0.83, 13.89, 31.37], [2.34, 15.7, 30.35], [0.06, 15.37, 29.39], [3.83, 15.1, 28.44], [1.48, 14.82, 27.47], [2.38, 1.13, 38.22], [3.87, 2.97, 37.25], [1.6, 2.69, 36.33], [3.13, 4.51, 35.34], [3.13, 2.1, 34.32], [0.85, 1.8, 33.33], [2.36, 3.6, 32.35], [2.35, 1.17, 31.37], [3.89, 3.0, 30.35], [1.6, 2.68, 29.4], [5.39, 2.39, 28.45], [3.06, 2.05, 27.55]], "relaxed_positions_A": [[2.26, 4.06, 6.58], [2.26, 0.18, 6.58], [0.55, 6.37, 6.99], [3.26, 2.12, 7.29], [0.22, 16.95, 7.44], [0.23, 4.27, 7.44], [2.94, 6.37, 7.11], [5.65, 2.12, 7.58], [4.31, 4.89, 8.48], [4.3, 7.84, 8.47], [1.01, 4.53, 9.4], [1.01, 8.21, 9.4], [2.72, 2.12, 9.53], [5.75, 6.36, 10.16], [3.07, 16.95, 10.26], [3.07, 4.26, 10.26], [0.36, 2.12, 10.44], [3.39, 6.37, 11.04], [4.9, 3.66, 11.42], [4.9, 0.59, 11.42], [1.86, 3.66, 12.1], [1.86, 0.59, 12.1], [0.36, 6.37, 12.46], [3.34, 2.12, 13.13], [0.0, 0.0, 13.22], [0.0, 4.24, 13.22], [2.74, 6.37, 13.32], [5.71, 2.12, 13.99], [4.22, 4.83, 14.35], [4.22, 7.9, 14.35], [1.18, 4.83, 15.03], [1.18, 7.9, 15.03], [2.67, 2.12, 15.39], [5.77, 6.37, 16.06], [3.04, 0.0, 16.16], [3.04, 4.24, 16.16], [0.3, 2.12, 16.25], [3.4, 6.37, 16.92], [4.9, 3.66, 17.28], [4.9, 0.59, 17.28], [1.86, 3.66, 17.96], [1.86, 0.59, 17.96], [0.36, 6.37, 18.33], [3.34, 2.12, 19.0], [0.0, 0.0, 19.09], [0.0, 4.24, 19.09], [2.74, 6.37, 19.18], [5.71, 2.12, 19.85], [4.22, 4.83, 20.22], [4.22, 7.9, 20.22], [1.2, 4.85, 20.85], [1.18, 7.93, 20.92], [2.7, 2.12, 21.43], [5.75, 6.36, 21.93], [3.07, 16.94, 21.98], [3.02, 4.29, 21.98], [0.19, 2.12, 22.15], [3.36, 6.4, 22.7], [5.03, 4.0, 22.93], [5.15, 0.17, 22.94], [2.0, 3.97, 24.0], [2.19, 0.39, 24.05], [0.31, 6.38, 24.21], [3.34, 2.23, 24.83], [0.18, 16.98, 24.9], [6.02, 4.29, 24.92], [2.66, 6.37, 24.87], [5.69, 2.11, 24.66], [4.21, 5.08, 26.21], [4.23, 7.65, 26.24], [2.26, 12.55, 6.58], [2.26, 8.67, 6.58], [0.55, 14.85, 6.99], [3.26, 10.61, 7.29], [0.22, 8.47, 7.44], [0.23, 12.75, 7.44], [2.94, 14.85, 7.11], [5.65, 10.61, 7.58], [4.31, 13.38, 8.48], [4.3, 16.33, 8.47], [1.01, 13.01, 9.4], [1.01, 16.69, 9.4], [2.72, 10.61, 9.53], [5.75, 14.85, 10.16], [3.07, 8.47, 10.26], [3.07, 12.75, 10.26], [0.36, 10.61, 10.44], [3.39, 14.85, 11.04], [4.9, 12.14, 11.42], [4.9, 9.07, 11.42], [1.86, 12.14, 12.1], [1.86, 9.07, 12.1], [0.36, 14.85, 12.46], [3.34, 10.61, 13.13], [0.0, 8.49, 13.22], [0.0, 12.73, 13.22], [2.74, 14.85, 13.32], [5.71, 10.61, 13.99], [4.22, 13.32, 14.35], [4.22, 16.39, 14.35], [1.18, 13.32, 15.03], [1.18, 16.39, 15.03], [2.67, 10.61, 15.39], [5.77, 14.85, 16.06], [3.04, 8.49, 16.16], [3.04, 12.73, 16.16], [0.3, 10.61, 16.25], [3.4, 14.85, 16.92], [4.9, 12.14, 17.28], [4.9, 9.07, 17.28], [1.86, 12.14, 17.96], [1.86, 9.07, 17.96], [0.36, 14.85, 18.33], [3.34, 10.61, 19.0], [0.0, 8.49, 19.09], [0.0, 12.73, 19.09], [2.74, 14.85, 19.18], [5.71, 10.61, 19.85], [4.22, 13.32, 20.22], [4.22, 16.39, 20.22], [1.24, 13.32, 20.86], [1.25, 16.39, 20.85], [2.7, 10.6, 21.29], [5.8, 14.83, 21.93], [3.04, 8.52, 22.04], [3.05, 12.7, 22.04], [0.27, 10.6, 22.18], [3.4, 14.82, 22.72], [5.03, 12.3, 23.09], [4.88, 9.04, 23.32], [1.77, 11.98, 23.79], [1.89, 8.87, 23.98], [0.53, 14.85, 24.21], [3.25, 10.59, 25.0], [0.0, 8.42, 25.14], [0.06, 12.81, 24.99], [3.0, 15.04, 24.96], [5.72, 10.63, 25.59], [3.9, 12.92, 25.62], [4.62, 16.22, 26.33], [0.11, 3.21, 38.25], [1.6, 5.05, 37.28], [5.4, 4.78, 36.37], [0.86, 6.6, 35.38], [0.86, 4.18, 34.35], [4.65, 3.88, 33.37], [0.1, 5.69, 32.36], [0.09, 3.27, 31.38], [1.62, 5.11, 30.33], [5.42, 4.8, 29.37], [3.18, 4.45, 28.4], [0.92, 4.16, 27.56], [3.9, 5.33, 38.25], [5.4, 7.18, 37.28], [3.13, 6.9, 36.37], [4.66, 8.72, 35.38], [4.66, 6.31, 34.35], [2.37, 6.0, 33.37], [3.9, 7.81, 32.36], [3.89, 5.39, 31.35], [5.4, 7.23, 30.31], [3.18, 6.89, 29.24], [0.87, 6.61, 28.37], [4.77, 6.32, 27.28], [5.42, 9.58, 38.25], [0.84, 11.42, 37.28], [4.64, 11.14, 36.37], [0.1, 12.96, 35.38], [0.1, 10.55, 34.35], [3.89, 10.25, 33.37], [5.42, 12.05, 32.36], [5.41, 9.63, 31.37], [0.84, 11.45, 30.34], [4.65, 11.12, 29.3], [2.39, 10.86, 28.37], [0.07, 10.66, 27.31], [1.62, 7.45, 38.25], [3.12, 9.3, 37.28], [0.85, 9.02, 36.37], [2.38, 10.84, 35.38], [2.38, 8.43, 34.35], [0.1, 8.12, 33.37], [1.63, 9.93, 32.36], [1.62, 7.51, 31.35], [3.14, 9.33, 30.33], [0.82, 9.05, 29.4], [4.67, 8.74, 28.38], [2.19, 8.57, 27.52], [3.14, 11.7, 38.25], [4.64, 13.54, 37.28], [2.37, 13.26, 36.37], [3.9, 15.09, 35.38], [3.9, 12.67, 34.35], [1.61, 12.37, 33.37], [3.14, 14.16, 32.37], [3.13, 11.75, 31.37], [4.63, 13.55, 30.34], [2.38, 13.24, 29.34], [0.11, 12.97, 28.43], [3.92, 12.77, 27.35], [4.66, 15.94, 38.25], [0.08, 0.81, 37.28], [3.89, 0.53, 36.37], [5.42, 2.35, 35.38], [5.42, 16.91, 34.35], [3.13, 16.61, 33.37], [4.65, 1.44, 32.38], [4.64, 15.98, 31.38], [0.08, 0.84, 30.37], [3.85, 0.53, 29.44], [1.59, 0.22, 28.41], [5.37, 0.05, 27.64], [0.87, 13.82, 38.25], [2.36, 15.66, 37.28], [0.09, 15.39, 36.37], [1.62, 0.23, 35.38], [1.62, 14.79, 34.35], [5.41, 14.49, 33.37], [0.86, 16.29, 32.38], [0.85, 13.87, 31.37], [2.35, 15.68, 30.35], [0.07, 15.37, 29.4], [3.87, 15.11, 28.43], [1.53, 14.82, 27.54], [2.38, 1.09, 38.25], [3.88, 2.93, 37.28], [1.61, 2.65, 36.37], [3.14, 4.48, 35.38], [3.14, 2.06, 34.35], [0.86, 1.76, 33.37], [2.38, 3.58, 32.38], [2.36, 1.14, 31.39], [3.88, 2.98, 30.37], [1.6, 2.67, 29.43], [5.41, 2.37, 28.46], [3.11, 2.04, 27.65]], "largest_force_eV_per_A": 0.057}, "run_times": ["structure search with the learned potential PET-MAD and D3 (236 atoms): 385 s on 16 vCPUs (Intel Xeon).", "r²SCAN+rVV10 potentials and edges of a bulk crystal in our DFT code (20 atoms): 8 s on 16 vCPUs (AMD EPYC).", "HSE06 band edges of a bulk crystal in our DFT code (20 atoms): 29 s on 60 vCPUs (AMD EPYC).", "r²SCAN+rVV10 relaxation of a slab in our DFT code, 3 runs (96 to 236 atoms): 134 to 1,958 s each on 16 vCPUs (AMD EPYC, Intel Xeon).", "r²SCAN+rVV10 single point of a slab in our DFT code (236 atoms): 311 s on 60 vCPUs (Intel Xeon).", "r²SCAN+rVV10 single point of a slab in our DFT code, 2 runs (96 to 140 atoms): 29 to 232 s each on 16 vCPUs (AMD EPYC)."]}